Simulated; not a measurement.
{"formula": "Ra2PaAs3", "space_group": "C2/m", "property": "orbital make-up of the electronic states", "method": {"name": "r²SCAN+rVV10, with Löwdin's projections of the states", "program": "our DFT code", "known_error": "In our tests on 61 crystals, our DFT code and VASP agreed within 0.05 eV on a centre and 1 point on a share nine times in ten, but another choice of orbitals often changes a share by 10 to 60% of itself, and typically moves a centre by 0.1 eV, or by 0.3 for an early metal's d and 0.7 for a metal's p."}, "notes": ["Our DFT code projects the states on free atoms' orbitals, made orthogonal by Löwdin's method, and our own script averages over energy, so counts and shares are approximate.", "A shell's centre is the mean energy of the middle 80% of its filled states, over all its element's atoms, and its marks are the means around their 10% and 90% points. Its count includes its share of the bonds, so a formally empty shell has one too.", "Energies are from the valence-band top, and states are counted down to −12 eV, or −17 for Pa 6d, As 4s and As 4p. A shell may have gaps between its marks, so its centre is a mean and needn't be a level. Weight in a distant band can pull a mark far out, and the centre too.", "In reality the 5f states of Pa are much changed by spin–orbit coupling and by correlation, which are left out, so their figures are only a rough guide.", "The shares of the highest filled and the lowest empty state are means over any states that are degenerate with them. Those within 0.3 eV can differ, since a flatter band nearby can outweigh that state.", "The rest of the states lies in shells that aren't named, such as most elements' outer s, or in no orbital, as between the atoms. Most metals' empty p shells aren't projected on, so their neighbours' counts and shares take in part of that weight.", "The empty d shell of Ra is projected on for the shares, and not for the counts.", "The d shells of Ra and Pa are wide enough to take in part of the neighbours' states, so their weight in the filled states can be too high.", "The remaining notes are on the crystal's structure and ground state.", "Nearly all the compounds of Ra from which the hull is built are copies of like elements' compounds, so a missing competing phase is likelier than usual.", "Few compounds of Pa have been made, so a missing competing phase is likelier than usual."], "caution": "The crystal's structure or ground state is in some doubt; see the notes after the results.", "structure": {"cell": {"a": 7.809, "b": 13.49, "c": 8.083, "beta": 108.88}, "sites": [["Ra", "2a", 0, 0, 0], ["Ra", "2d", 0, 0.5, 0.5], ["Ra", "4g", 0, 0.342, 0], ["Pa", "4h", 0, 0.1678, 0.5], ["As", "4i", 0.1915, 0, 0.7], ["As", "8j", 0.2425, 0.1879, 0.2944]], "relaxed_in": "r²SCAN+rVV10", "starting_structure": "a guess, made by putting other elements into another crystal's structure, with its cell estimated from like compounds, by learned potentials and a fit to DFT's volumes"}, "values": {"filled_shells": {"Pa 6d": {"electrons_per_atom": 2.9, "centre_eV": null, "lower_mark_eV": null, "upper_mark_eV": -0.9}, "Pa 5f": {"electrons_per_atom": 1.6, "centre_eV": -0.67, "lower_mark_eV": -2.2, "upper_mark_eV": -0.3}, "As 4s": {"electrons_per_atom": 1.6, "centre_eV": -9.2, "lower_mark_eV": -11.0, "upper_mark_eV": -8.4}, "As 4p": {"electrons_per_atom": 4.2, "centre_eV": -1.29, "lower_mark_eV": -2.5, "upper_mark_eV": -0.4}}, "shares_within_0.3_eV_of_the_valence_band_top_percent": {"As 4p": 64, "Pa 5f": 17, "Ra 6d": 10, "Pa 6d": 2, "the rest": 5}, "shares_within_0.3_eV_of_the_conduction_band_bottom_percent": {"Ra 6d": 45, "Pa 5f": 34, "Pa 6d": 14, "As 4p": 2, "the rest": 4}, "shares_of_the_highest_filled_state_percent": {"As 4p": 71, "Pa 5f": 11, "Ra 6d": 10, "Pa 6d": 1, "As 4s": 1, "the rest": 6}, "shares_of_the_lowest_empty_state_percent": {"Ra 6d": 61, "Pa 6d": 24, "Pa 5f": 6, "As 4p": 2, "the rest": 7}}, "ground_state": {"method": "r²SCAN+rVV10", "program": "our DFT code", "energy_above_hull_meV_per_atom": 0, "magnetic_order": "none"}, "notes_on_the_results": {"notes": ["Part of Pa 6d lies far down, among the s bands, which pull its lower mark down to −9.4 eV, and can pull its centre too, which comes out at −2.76 eV, so neither is given as a value.", "The remaining notes are on the crystal's structure and ground state.", "At its size, the gap in r²SCAN+rVV10 is typically 20 to 40% too narrow, by our tests, and can be under half the real one."]}, "run_times": {"this_property": ["Our DFT code, r²SCAN+rVV10 single point with density of states, 2 runs (12 atoms, 100 k-points, 648-point k-mesh for the density of states): 2.0 to 2.3 min each on 16 vCPUs (Intel Xeon).", "Of these, the runs added for the analysis of the shells (methods run: r²SCAN+rVV10) used 36 vCPU-minutes.", "Of these, the runs added for the analysis of the band edges (methods run: r²SCAN+rVV10) used 33 vCPU-minutes.", "A calculation may also rest on runs that weren't added for it."]}}